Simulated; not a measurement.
{"series": "Adsorption of Cl2 on hydroxylated HfO₂", "what_changes": "its form and face", "about": "These values are gathered from the members' own records, and the series may have further members that aren't given here. A pair of members is compared in the methods that have both. The methods disagree on it if two put it in opposite orders, each by more than any stated margin, and it's otherwise too close to tell if one is within that margin. Signs are counted likewise. A percentage is null where the mean size is within the margin. Agreement between methods doesn't show that they're right.", "quantities": [{"quantity": "adsorption energy, in eV", "methods_and_checks": ["Plane-wave PAW DFT, with one adsorbate in a periodic slab's cell. A learned potential proposed the poses, r²SCAN+rVV10 relaxed the best, and the other functionals took its lowest structure, which they relaxed again on metals and left as it was elsewhere, so another form may be lower in them. Each value is for the lowest structure found in which the adsorbate stays whole, counted from the clean slab and the free adsorbate, and is negative for binding. A member that reacted in every start, or in effect in its lowest structure, is missing. Reactions weren't searched for and no barrier was calculated, so a member with no remark on a lower product may be only metastable too. Members can also differ in their cell, as each one's coverage shows, and unlike surfaces in their slab's thickness and in how fully they're ended."], "members": [{"member": "hydroxylated monoclinic HfO₂(-111), with 2.3 terminal OH and 2.3 bridging OH per nm²", "note": "0.8 per nm²; Cl bonded to the surface's Hf at 3.08 Å, hydrogen-bonded; its class is unchecked against measurements", "r²SCAN+rVV10": -0.76, "rev-vdW-DF2": -0.68, "RPBE-D3": -0.58, "HSE06-D3": -0.65, "ωB97M-V": -0.52}, {"member": "hydroxylated monoclinic HfO₂(001), with 7.6 bridging OH per nm²", "note": "0.9 per nm²; Cl bonded to the surface's Hf at 2.80 Å, hydrogen-bonded; its class is unchecked against measurements", "r²SCAN+rVV10": -0.62, "rev-vdW-DF2": -0.55, "RPBE-D3": -0.4, "HSE06-D3": -0.52, "ωB97M-V": -0.36}, {"member": "amorphous HfO₂ with 6.7 OH per nm²", "note": "0.8 per nm²; Cl partly bonded to the surface's Hf at 3.31 Å, hydrogen-bonded, reaching below the outermost atoms; its class is unchecked against measurements", "r²SCAN+rVV10": -0.68, "rev-vdW-DF2": -0.62, "RPBE-D3": -0.52, "HSE06-D3": -0.59, "ωB97M-V": -0.39}], "agreement": {"margin": 0.05, "all methods": {"on_each_member's_sign": {"agree": 3, "disagree": 0}, "on_each_pair's_order": {"agree": 2, "disagree": 0, "too_close_to_tell": 1}}, "rev-vdW-DF2 against r²SCAN+rVV10": {"on_each_member's_sign": {"agree": 3, "disagree": 0}, "on_each_pair's_order": {"agree": 3, "disagree": 0}, "mean_difference": 0.07, "mean_absolute_difference_as_percent_of_the_mean_size": 10.2, "mean_absolute_difference_in_changes_between_members_as_percent_of_their_mean_size": 14.3}, "RPBE-D3 against r²SCAN+rVV10": {"on_each_member's_sign": {"agree": 3, "disagree": 0}, "on_each_pair's_order": {"agree": 3, "disagree": 0}, "mean_difference": 0.187, "mean_absolute_difference_as_percent_of_the_mean_size": 27.2, "mean_absolute_difference_in_changes_between_members_as_percent_of_their_mean_size": 42.9}, "HSE06-D3 against r²SCAN+rVV10": {"on_each_member's_sign": {"agree": 3, "disagree": 0}, "on_each_pair's_order": {"agree": 3, "disagree": 0}, "mean_difference": 0.1, "mean_absolute_difference_as_percent_of_the_mean_size": 14.6, "mean_absolute_difference_in_changes_between_members_as_percent_of_their_mean_size": 14.3}, "ωB97M-V against r²SCAN+rVV10": {"on_each_member's_sign": {"agree": 3, "disagree": 0}, "on_each_pair's_order": {"agree": 2, "disagree": 0, "too_close_to_tell": 1}, "mean_difference": 0.263, "mean_absolute_difference_as_percent_of_the_mean_size": 38.3, "mean_absolute_difference_in_changes_between_members_as_percent_of_their_mean_size": 35.7}}}]}